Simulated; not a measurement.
{"reaction": "Pt(MeCp)(CH3)(OH)2 + H2O → Pt(MeCp)(OH)3 + CH4", "what": "Protolysis in the gas: the OH of H2O takes the place of CH3 on Pt, and that leaves with its H.", "abbreviations": {"MeCp": "methylcyclopentadienyl, C6H7"}, "about": "One reaction of two uncharged molecules in the gas. The first is a precursor for atomic layer or chemical vapour deposition, a fragment of one or the product of its earlier exchanges, and the other a co-reactant, etchant, by-product or radical that it may meet. Such reactions run where doses overlap, and are only analogues of those on a surface. The reaction was listed by rule, so the same pair may react faster in another way, and its molecules may never have been made. Each is taken as a monomer, though some, such as BH3 and many of Al's, dimerise. Formulas show which atoms are joined, and no multiple bonds.", "method": {"program": "PySCF 2.15.1, in Gaussian basis sets with density fitting. Elements beyond Kr have scalar-relativistic core potentials, and lighter ones no relativity.", "search": "The learned potential OrbMol-v2 searched each molecule's shapes, conformers and spins. It sought the path from random guesses with the bonds half made, and by drawing the free molecules together, and followed each saddle down on both sides. Isomers of one complex are taken to interconvert freely.", "structures": "The lowest few forms of each molecule and the lowest path's saddles were relaxed in ωB97X-D3(BJ), in def2-TZVP with def2-SVP on C and H. So were that path's intermediates, and the reactants' complex and the deepest one where the potential binds them by over 34 kJ/mol, in one whole spin. That functional also gave the harmonic vibrations (by finite differences), the dipoles, the Mayer bond orders and the Hirshfeld charges, whose free atoms are spherical, spin-restricted Hartree–Fock ones.", "energies": "Single points on those structures in def2-TZVPD, with no counterpoise correction. ωB97M-V is the main method, and each molecule has the spin that is lowest in it. Open shells are unrestricted, and so is a singlet saddle, pair's complex or molecule with a partly filled d shell, where ωB97X-D3(BJ) finds that lower. Those states were tested for stability only in that functional, from which the others start. The d⁰ molecules of Cr, Ru and Os were tested too, unless a doubt says otherwise, but are taken as open shells only where all four functionals prefer that by 8 kJ/mol or more, since exact exchange favours it. Other singlet molecules are restricted and untested. r²SCAN has no exact exchange, and usually puts barriers too low. Spin–orbit coupling is left out, but for the levels of free O, OH and halogen atoms, which are from separate first-order PBE0 runs in our DFT code.", "thermal_terms": "Ideal gases at 1 bar, of rigid rotors with unscaled harmonic vibrations, each in one conformer. The entropy of modes under about 100 cm⁻¹ is damped by Grimme's formula. All the methods share these terms.", "rates": "Transition-state theory from the free reactants over each saddle, with Eckart's tunnelling. That is in series with their meeting, as hard spheres 5 Å across, and with the products' parting, by detailed balance with such a meeting (or for a single product, with its falling apart at kT/h). They're forward rates, in the limit of high pressure, with any complex in a steady state. An error of 10 kJ/mol changes one eightfold at 300 °C. The shared entropies' error can be tenfold too, and isn't in the spread."}, "known_errors": ["Against measurements on small molecules, ωB97M-V missed three of our five marks. Its reaction enthalpies are off by 7 kJ/mol on average (8%) in 27 cases with no transition metal, which passed, and by 20 (24%) in 14 with one, which missed. Its 16 rates of abstraction are off threefold on average, which passed. Its 12 other rates are off twentyfold, and their changes between like cases by 106%, which missed. The worst are its only two of transition metals: Ti(NMe2)4 with NH3 is ten million times too slow, for no known reason, and Fe(CO)4 with H2, which changes spin, 20,000 times too fast. Its 20 activation energies are off by 7 kJ/mol (42%), which missed. In that order CCSD(T), which lacks that Ti case, is off by 6%, 16%, elevenfold, eightfold and 21%. Four more cases have no calculated rate. Nearly all the rates are of silanes and germanes, and none is of Mo, W, Ru, Rh or Ir, nor of an exchange between centres, a silylation, an addition to an oxo or a transfer of O.", "In 47 random cases with a rate, most of them small, a separate search from other random starts gave one over ten times higher in 1 (2%), by 300,000 times, and over ten times lower in 2.", "DFT refines only the potential's lowest saddle for a stage, unless that fails. "], "molecules": {"Pt(MeCp)(CH3)(OH)2": {"spin": "singlet", "reacting_bonds": ["Pt–C 2.04 Å, order 0.94"], "charges_e": ["Pt +0.59"], "dipole_D": 4.47, "symmetry_number": 1}, "H2O": {"spin": "singlet", "reacting_bonds": ["H–O 0.96 Å, order 1.00"], "dipole_D": 2.05, "symmetry_number": 2}, "Pt(MeCp)(OH)3": {"spin": "singlet", "reacting_bonds": ["Pt–O 1.97 Å, order 0.78"], "charges_e": ["Pt +0.65"], "dipole_D": 5.49, "symmetry_number": 1}, "CH4": {"spin": "singlet", "reacting_bonds": ["H–C 1.10 Å, order 1.00"], "dipole_D": 0.0, "symmetry_number": 12}}, "reaction_enthalpy_at_298_K_kJ_mol": {"ωB97M-V": 28.5, "PW6B95-D3(BJ)": 21.2, "PBE0-D3(BJ)": 26.4, "r²SCAN-D4": 12.1, "range": "16.4 kJ/mol, 74% of their mean size", "signs": "agree"}, "of_which_zero_point_kJ_mol": 3.6, "reaction_entropy_at_298_K_J_mol_K": -19.7, "ωB97M-V_reaction_free_energy_at_1_bar_kJ_mol": {"100 °C": 35.7, "200 °C": 37.7, "300 °C": 39.8, "400 °C": 41.9}, "paths": [{"whole_spin": "singlet", "tries": 224, "path": "The lowest found. A lower one may exist.", "stages": [{"saddle_between": "the reactants' complex and the products' complex, by descents on the potential, whose saddle is like this one", "imaginary_mode_cm-1": "1314i", "enthalpy_over_the_free_reactants_at_298_K_kJ_mol": {"ωB97M-V": 201.0, "PW6B95-D3(BJ)": 198.3, "PBE0-D3(BJ)": 188.4, "r²SCAN-D4": 167.3, "range": "33.7 kJ/mol, 18% of their mean size", "signs": "agree"}, "of_which_zero_point_kJ_mol": -2.1, "entropy_at_298_K_J_mol_K": -161.1, "parting": ["Pt–C 2.29 Å, order 0.48", "H–O 1.32 Å, order 0.41"], "forming": ["Pt–O 2.10 Å, order 0.56", "H–C 1.34 Å, order 0.51"], "charge_on_the_first_reactants_atoms_e": 0.09, "structure_Å": "Pt 0.00 0.00 0.00; C 1.75 -1.40 0.47; H 2.59 -1.41 -0.24; H 1.03 -2.17 0.15; H 2.07 -1.66 1.49; C -1.06 3.79 0.20; H -0.30 3.74 -0.60; H -0.71 4.49 0.97; H -1.98 4.18 -0.24; C -1.27 2.43 0.79; C -1.76 1.26 0.00; H -2.32 1.34 -0.93; C -1.93 0.17 0.94; H -2.45 -0.77 0.76; C -1.14 0.51 2.05; H -0.95 -0.14 2.91; C -0.88 1.96 2.00; H -0.35 2.53 2.77; O -1.04 -1.39 -0.94; H -0.52 -1.50 -1.75; O 1.00 0.22 -1.70; H 0.44 0.75 -2.28; O 1.47 1.19 0.90; H 1.90 1.62 0.14; H 1.76 -0.09 0.73"}], "lowest_complexes_found": [{"what": "the reactants' complex", "enthalpy_over_the_free_reactants_at_298_K_kJ_mol": {"ωB97M-V": -46.7, "PW6B95-D3(BJ)": -43.6, "PBE0-D3(BJ)": -46.0, "r²SCAN-D4": -45.2, "range": "3.1 kJ/mol, 7% of their mean size", "signs": "agree"}, "entropy_at_298_K_J_mol_K": -135.9, "parting": ["Pt–C 2.04 Å, order 0.93", "H–O 0.99 Å, order 0.96"], "forming": ["Pt–O 3.64 Å, order 0.03", "H–C 4.13 Å, order 0.00"], "charge_on_the_first_reactants_atoms_e": 0.1}]}], "rates": {"°C": [100, 200, 300, 400], "log10_rate_constant_cm3_per_molecule_and_s": {"ωB97M-V": [-42.3, -36.5, -32.5, -29.7], "PW6B95-D3(BJ)": [-42.0, -36.2, -32.3, -29.5], "PBE0-D3(BJ)": [-40.6, -35.1, -31.4, -28.7], "r²SCAN-D4": [-37.6, -32.7, -29.5, -27.1], "range": [4.7, 3.8, 3.0, 2.6]}, "ωB97M-V_log10_chance_per_collision": [-33.1, -27.2, -23.3, -20.6], "ωB97M-V_limited_at_300_°C_by": "a saddle", "ωB97M-V_tunnelling_factor_at_the_highest_saddle": [4.0, 2.2, 1.7, 1.4]}, "run_times": ["search over shapes, conformers and spins, with the learned potential OrbMol-v2, 4 runs (3 to 22 atoms): 9 to 296 s each on 4 vCPUs (AMD EPYC, Intel Xeon).", "ωB97X-D3(BJ) relaxations and vibrations, and single points in four functionals, in PySCF, 2 runs (20 to 22 atoms): 5,130 to 5,788 s each on 8 vCPUs (AMD EPYC, Intel Xeon).", "ωB97X-D3(BJ) relaxations and vibrations, and single points in four functionals, in PySCF, 2 runs (3 to 5 atoms): 15 to 18 s each on 4 vCPUs (AMD EPYC).", "search for a reaction's path, with the learned potential OrbMol-v2, 2 runs (25 atoms): 824 to 1,114 s each on 16 vCPUs (Intel Xeon).", "ωB97X-D3(BJ) saddle search and vibrations, and single points in four functionals, in PySCF (25 atoms): 1,949 s on 16 vCPUs (AMD EPYC).", "ωB97X-D3(BJ) relaxation of a complex, its vibrations, and single points in four functionals, in PySCF (25 atoms): 3,165 s on 16 vCPUs (AMD EPYC)."]}